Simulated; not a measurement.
{"material": "I-42d AgAlTe₂(110) on R-3 BaSnF₆(01-12)", "family": "junctions of semiconductors and insulators", "design": {"substrate": "BaSnF6", "film": "AgAlTe2", "fit": 1}, "method": "One abrupt interface between two stoichiometric slabs in vacuum, at 0 K, with the film strained to the substrate. Indices are on the axes of each space group's standard setting. Each crystal was relaxed beforehand in r²SCAN+rVV10 in VASP. The learned potential PET-MAD ranked its faces and endings, and with D3 chose the arrangement, and but for magnetic metals and some other magnets set the film's thinning and inner displacements and each slab's far face, which DFT holds as they are. r²SCAN+rVV10 in our DFT code (PAW, 480 eV, dipole correction) relaxed up to 6 Å on each side of the interface, and the same atoms of each slab alone, for up to three pairs of endings. The values are those of the pair with the highest work of separation less the cost of its two cuts, which is the potential's less what the bare slabs gain in DFT. Band edges are those of the unstrained bulk crystals in HSE06, plus any spin–orbit shift from r²SCAN in VASP, lined up by the atoms' potentials in each slab's middle, and followed to the interface along any field there.", "check_against_measurements": {"summary": "The valence offsets were compared with published measurements on 103 pairs, whatever face was measured, and the conduction offsets on 40, many of them derived from measured gaps. They were 0.91 and 0.93 eV off (root mean square). Half of the valence offsets were within 0.38 eV, but 19 missed by over 1 eV, and the worst by 3.9 eV. Sorted afterwards, those with a face that is said to be made neutral by a partly filled plane, or with a warning of a field, did no better than predicting no change, and those with a gap of over 6 eV were about 1.2 eV off. The work and the dipole are unchecked. About a fifth of the library was added after this comparison: most of its magnets, ordered alloys and semimetals, every crystal of over 24 atoms, and those with Pr, Nd or a noble gas.", "properties": {"valence offset": {"bar": "missed, with a mean error in a change of 0.92 eV, against a bar of 0.35 and 1.76 for predicting no change", "least_change_taken_as_resolved": "0.95 eV"}, "conduction offset": {"bar": "missed, with a mean error in a change of 0.70 eV, against a bar of 0.35 and 1.42 for predicting no change", "least_change_taken_as_resolved": "0.95 eV"}}}, "known_limit": "Our DFT code often warns that a k-mesh, which is shifted off Γ, lacks the crystal's symmetry. For 107 bulk crystals with that warning, the HSE06 gaps were within 0.1 eV of VASP's. Its effect on the slabs is untested.", "warnings": ["Nothing tests how far the two crystals would react in time, or whether this interface could be grown. Other faces, endings or oxygen contents can give very different values."], "caution": "Some of these results are doubtful; see the notes after them.", "substrate": {"formula": "BaSnF6", "space_group": "R-3", "lattice_lengths_A": [7.32, 7.32, 7.318], "face": "(01-12)", "cells_in_the_ending": 1, "outer_planes_before_relaxing": "F, F at 0.9 Å, F at 1.3 Å, BaSn at 1.8 Å", "on_the_relaxed_bare_face": "each element's outermost atom lies at a depth of 0.0 Å for F, 1.6 Å for Sn and 1.9 Å for Ba", "hse06_gap_eV": 7.75, "r2scan_rvv10_gap_without_spin_orbit_coupling_eV": 6.27, "spin_orbit_coupling_included": true, "bare_ionisation_energy_eV": 11.05, "bare_electron_affinity_eV": 3.3}, "film": {"formula": "AgAlTe2", "space_group": "I-42d", "lattice_lengths_A": [6.338, 6.338, 12.03], "face": "(110)", "cells_in_the_ending": 1, "outer_planes_before_relaxing": "AgAlTe₂, AgAlTe₂ at 2.3 Å", "on_the_relaxed_bare_face": "each element's outermost atom lies at a depth of 0.0 Å for Te, 1.3 Å for Ag and 1.3 Å for Al", "note": "The lattice lengths are the unstrained crystal's, and the bare levels the strained film's.", "hse06_gap_eV": 1.96, "r2scan_rvv10_gap_without_spin_orbit_coupling_eV": 1.71, "spin_orbit_coupling_included": true, "bare_ionisation_energy_eV": 5.52, "bare_electron_affinity_eV": 3.56}, "fit": "2 cells of AgAlTe₂(110) on 3 of BaSnF₆(01-12), with [1-10] along [2-201], in 107.2 Å² and 216 atoms; the film is strained by +3.0% and −3.5% in the plane and +0.0% along its normal", "values": {"valence_offset_eV": 5.54, "conduction_offset_eV": -0.25, "work_of_separation_J_per_m2": 0.44, "shortest_distance_across_A": 1.78, "interface_dipole_eV": 0.0, "alignment": "straddling (type I), with the lower conduction edge in AgAlTe₂ and the higher valence edge in AgAlTe₂"}, "standard_errors": {}, "definitions": {"valence_offset_eV": "The film's valence edge less the substrate's.", "conduction_offset_eV": "The film's conduction edge less the substrate's.", "work_of_separation_J_per_m2": "The energy to part the interface into two relaxed slabs, with the film still strained.", "shortest_distance_across_A": "The shortest distance between an atom of the substrate and one of the film.", "interface_dipole_eV": "How far joining raises the film's levels against the substrate's, from where a common vacuum level puts them."}, "search": ["the learned potential PET-MAD, with D3's dispersion, relaxed 32 placings, and has a work of separation of 0.49 J/m² for this one", "BaSnF₆ ends, before relaxing and in one cell of its face, in F, F at 0.9 Å, F at 1.3 Å, BaSn at 1.8 Å", "AgAlTe₂ ends, before relaxing and in one cell of its face, in AgAlTe₂, AgAlTe₂ at 2.3 Å"], "other_endings": [], "bonding": "shortest distance across 1.78 Å (Al–F, the film's atom first); contacts within 1.17 times their covalent radii and 0.7 Å of both atoms' shortest: Al–F 1.9 per nm² at 1.78–1.80 Å, Te–Sn 0.9 per nm² at 2.99 Å, Te–Ba 1.9 per nm² at 3.62–3.84 Å, Ag–Ba 0.9 per nm² at 4.20 Å", "structure": {"cell_A": [[4.88, 7.32, 0.0], [-9.759, 7.32, 0.0], [0.0, 0.0, 53.76]], "symbols": "F F F Ba Sn F F F F F F Ba Sn F F F F F F Ba Sn F F F F F F Ba Sn F F F F F F Ba Sn F F F F F F Ba Sn F F F F F F Ba Sn F F F F F F Ba Sn F F F F F F Ba Sn F F F F F F Ba Sn F F F F F F Ba Sn F F F F F F Ba Sn F F F F F F Ba Sn F F F F F F Ba Sn F F F F F F Ba Sn F F F F F F Ba Sn F F F F F F Ba Sn F F F F F F Ba Sn F F F Te Ag Al Te Te Ag Al Te Te Ag Al Te Te Ag Al Te Te Ag Al Te Te Ag Al Te Te Ag Al Te Te Ag Al Te Te Ag Al Te Te Ag Al Te Te Ag Al Te Te Ag Al Te Te Ag Al Te Te Ag Al Te Te Ag Al Te Te Ag Al Te Te Ag Al Te Te Ag Al Te", "substrate_atoms": 144, "positions_from_the_learned_potential_A": [[-6.45, 6.94, 7.03], [-4.65, 8.96, 8.02], [-4.2, 13.22, 8.29], [-3.04, 10.96, 8.97], [-5.53, 7.31, 8.67], [-2.17, 8.46, 9.34], [-6.56, 5.86, 9.66], [-0.69, 10.63, 10.23], [-4.8, 7.67, 10.5], [-3.94, 12.47, 11.19], [-3.34, 9.88, 11.53], [-2.43, 7.31, 11.94], [-0.02, 10.98, 12.06], [-1.6, 12.06, 12.55], [-0.95, 9.48, 12.92], [-4.95, 6.9, 13.4], [-4.2, 11.4, 13.86], [-3.32, 8.82, 14.34], [-7.58, 6.23, 14.7], [-1.83, 10.98, 15.21], [-4.27, 7.32, 15.21], [-0.97, 8.41, 15.73], [-5.22, 5.82, 16.08], [-4.34, 10.56, 16.57], [-3.59, 7.74, 17.03], [-2.71, 12.48, 17.51], [-2.09, 9.89, 17.87], [-1.22, 7.32, 18.38], [-3.66, 10.98, 18.38], [-5.24, 4.75, 18.89], [-4.61, 9.48, 19.25], [-8.61, 6.9, 19.74], [-2.98, 11.4, 20.19], [-2.11, 8.81, 20.75], [-6.34, 6.22, 21.11], [-0.6, 10.96, 21.45], [-3.07, 7.3, 21.56], [-4.57, 8.46, 22.15], [-3.96, 13.08, 22.42], [-2.75, 10.68, 23.13], [-2.36, 7.69, 23.39], [-6.33, 5.23, 24.92], [-0.8, 9.91, 24.87], [-4.93, 7.42, 24.67], [-2.49, 10.89, 25.07], [-4.03, 12.06, 25.26], [-3.3, 9.18, 25.59], [-2.49, 11.08, 27.17], [3.31, 6.94, 7.03], [0.23, 1.64, 8.02], [0.68, 5.9, 8.29], [1.84, 3.64, 8.97], [4.23, 7.31, 8.67], [-7.05, 8.46, 9.34], [3.2, 5.86, 9.66], [-5.56, 10.63, 10.23], [0.08, 0.35, 10.5], [0.94, 5.15, 11.19], [1.54, 2.56, 11.53], [-7.31, 7.31, 11.94], [-4.9, 10.98, 12.06], [-6.48, 12.06, 12.55], [-5.83, 9.48, 12.92], [-4.95, 14.22, 13.4], [0.68, 4.08, 13.86], [-8.2, 8.82, 14.34], [2.18, 6.23, 14.7], [-6.71, 10.98, 15.21], [-9.15, 7.32, 15.21], [-5.85, 8.41, 15.73], [-5.22, 13.14, 16.08], [0.54, 3.24, 16.57], [-8.47, 7.74, 17.03], [2.17, 5.16, 17.51], [-6.97, 9.89, 17.87], [-6.1, 7.32, 18.38], [1.22, 3.66, 18.38], [-5.24, 12.07, 18.89], [0.27, 2.16, 19.25], [1.15, 6.9, 19.74], [1.9, 4.08, 20.19], [-6.98, 8.8, 20.76], [3.42, 6.28, 21.02], [-5.53, 10.99, 21.51], [-7.94, 7.28, 21.55], [0.26, 1.03, 22.11], [0.85, 5.83, 22.4], [1.77, 3.26, 23.03], [-7.24, 7.59, 23.41], [3.42, 5.14, 23.54], [-5.7, 10.01, 24.35], [4.77, 7.22, 24.65], [2.48, 3.86, 24.82], [0.83, 4.9, 25.16], [-8.15, 9.55, 25.55], [3.19, 5.38, 25.97], [-1.57, 6.94, 7.03], [0.23, 8.96, 8.02], [-4.2, 5.9, 8.29], [-3.04, 3.64, 8.97], [-0.65, 7.31, 8.67], [2.71, 8.46, 9.34], [-1.68, 5.86, 9.66], [-0.69, 3.31, 10.23], [0.08, 7.67, 10.5], [-3.94, 5.15, 11.19], [-3.34, 2.56, 11.53], [2.45, 7.31, 11.94], [-0.02, 3.66, 12.06], [-1.6, 4.74, 12.55], [-0.95, 2.16, 12.92], [-0.07, 6.9, 13.4], [-4.2, 4.08, 13.86], [1.56, 8.82, 14.34], [-2.7, 6.23, 14.7], [-1.83, 3.66, 15.21], [0.61, 7.32, 15.21], [-0.97, 1.09, 15.73], [-0.34, 5.82, 16.08], [0.54, 10.56, 16.57], [1.29, 7.74, 17.03], [-2.71, 5.16, 17.51], [-2.09, 2.57, 17.87], [3.66, 7.32, 18.38], [-3.66, 3.66, 18.38], [-0.36, 4.75, 18.89], [0.27, 9.48, 19.25], [-3.73, 6.9, 19.74], [-2.98, 4.08, 20.19], [2.74, 8.86, 20.77], [-1.51, 6.2, 21.11], [-0.55, 3.64, 21.54], [1.82, 7.31, 21.54], [0.26, 8.4, 22.11], [-4.07, 5.86, 22.49], [-3.25, 3.27, 23.05], [2.47, 7.67, 23.38], [-1.46, 5.09, 23.92], [-0.82, 2.52, 24.15], [-0.0, 7.3, 24.64], [-2.37, 3.56, 24.78], [-3.59, 4.91, 25.46], [1.83, 9.19, 25.51], [-1.31, 3.7, 26.61], [-1.5, 6.4, 46.73], [0.5, 7.7, 45.41], [-1.77, 4.24, 45.51], [-4.0, 3.06, 46.1], [-0.27, 2.76, 44.0], [-2.34, 7.13, 44.2], [2.14, 3.77, 43.88], [-5.06, 6.4, 43.75], [0.94, 10.07, 41.77], [-1.39, 3.8, 41.66], [1.01, 7.44, 41.69], [-1.44, 6.57, 41.58], [-5.1, 6.58, 39.53], [2.27, 3.81, 39.45], [-2.65, 7.44, 39.42], [-0.27, 2.75, 39.34], [-1.5, 6.41, 37.29], [1.05, 7.46, 37.17], [-1.43, 3.78, 37.21], [-3.88, 2.91, 37.1], [-0.22, 2.92, 35.04], [-2.6, 7.47, 34.97], [2.23, 3.78, 34.93], [-5.15, 6.41, 34.86], [1.11, 10.03, 32.94], [-1.24, 3.85, 32.57], [1.05, 7.4, 32.7], [-1.43, 6.62, 32.59], [-5.04, 6.47, 30.73], [-7.3, 10.86, 30.1], [-2.69, 7.55, 30.44], [-0.29, 2.88, 30.15], [-1.72, 6.6, 28.2], [0.67, 7.9, 28.99], [-1.91, 3.95, 28.29], [0.59, 10.44, 28.15], [-3.94, 13.72, 46.73], [-6.82, 7.7, 45.41], [-4.21, 11.56, 45.51], [-6.44, 10.38, 46.1], [-2.71, 10.08, 44.0], [-4.78, 14.45, 44.2], [-0.3, 11.09, 43.88], [2.26, 6.4, 43.75], [-6.38, 10.07, 41.77], [-3.83, 11.12, 41.66], [-6.31, 7.44, 41.69], [-8.76, 6.57, 41.58], [2.22, 6.58, 39.53], [-5.04, 3.81, 39.45], [4.67, 7.44, 39.42], [-2.71, 10.07, 39.34], [-3.94, 13.73, 37.29], [-6.27, 7.46, 37.17], [-3.87, 11.1, 37.21], [-6.32, 10.23, 37.1], [-2.66, 10.24, 35.04], [-0.17, 0.15, 34.97], [-0.21, 11.1, 34.93], [2.17, 6.41, 34.86], [-6.46, 10.11, 32.75], [-3.95, 11.26, 32.8], [-6.32, 7.48, 32.75], [-8.8, 6.7, 32.57], [2.27, 6.41, 30.6], [-0.08, 10.98, 30.7], [-0.27, 0.25, 30.37], [-2.75, 10.17, 30.55], [-3.96, 13.91, 28.27], [-6.47, 7.88, 28.9], [-3.77, 11.28, 28.4], [-6.01, 10.24, 27.75]], "relaxed_positions_A": [[-6.45, 6.94, 7.03], [-4.65, 8.96, 8.02], [-4.2, 13.22, 8.29], [-3.04, 10.96, 8.97], [-5.53, 7.31, 8.67], [-2.17, 8.46, 9.34], [-6.56, 5.86, 9.66], [-0.69, 10.63, 10.23], [-4.8, 7.67, 10.5], [-3.94, 12.47, 11.19], [-3.34, 9.88, 11.53], [-2.43, 7.31, 11.94], [-0.02, 10.98, 12.06], [-1.6, 12.06, 12.55], [-0.95, 9.48, 12.92], [-4.95, 6.9, 13.4], [-4.2, 11.4, 13.86], [-3.32, 8.82, 14.34], [-7.58, 6.23, 14.7], [-1.83, 10.98, 15.21], [-4.27, 7.32, 15.21], [-0.97, 8.41, 15.73], [-5.22, 5.82, 16.08], [-4.34, 10.56, 16.57], [-3.59, 7.74, 17.03], [-2.71, 12.48, 17.51], [-2.09, 9.89, 17.87], [-1.22, 7.32, 18.38], [-3.66, 10.98, 18.38], [-5.24, 4.75, 18.89], [-4.61, 9.48, 19.25], [-8.61, 6.9, 19.74], [-2.98, 11.4, 20.19], [-2.1, 8.79, 20.72], [-6.34, 6.21, 21.05], [-0.61, 10.95, 21.54], [-3.05, 7.28, 21.56], [-4.57, 8.41, 22.12], [-3.95, 13.08, 22.39], [-2.91, 10.6, 23.01], [-2.34, 7.65, 23.38], [-6.37, 5.16, 24.57], [-0.86, 9.89, 24.63], [-4.95, 7.39, 24.69], [-2.54, 10.87, 24.93], [-4.06, 12.06, 25.16], [-3.29, 9.17, 25.54], [-2.49, 11.18, 27.0], [3.31, 6.94, 7.03], [0.23, 1.64, 8.02], [0.68, 5.9, 8.29], [1.84, 3.64, 8.97], [4.23, 7.31, 8.67], [-7.05, 8.46, 9.34], [3.2, 5.86, 9.66], [-5.56, 10.63, 10.23], [0.08, 0.35, 10.5], [0.94, 5.15, 11.19], [1.54, 2.56, 11.53], [-7.31, 7.31, 11.94], [-4.9, 10.98, 12.06], [-6.48, 12.06, 12.55], [-5.83, 9.48, 12.92], [-4.95, 14.22, 13.4], [0.68, 4.08, 13.86], [-8.2, 8.82, 14.34], [2.18, 6.23, 14.7], [-6.71, 10.98, 15.21], [-9.15, 7.32, 15.21], [-5.85, 8.41, 15.73], [-5.22, 13.14, 16.08], [0.54, 3.24, 16.57], [-8.47, 7.74, 17.03], [2.17, 5.16, 17.51], [-6.97, 9.89, 17.87], [-6.1, 7.32, 18.38], [1.22, 3.66, 18.38], [-5.24, 12.07, 18.89], [0.27, 2.16, 19.25], [1.15, 6.9, 19.74], [1.9, 4.08, 20.19], [-6.97, 8.79, 20.71], [3.41, 6.27, 20.99], [-5.53, 10.96, 21.61], [-7.93, 7.28, 21.55], [0.28, 1.04, 22.07], [0.86, 5.84, 22.38], [1.83, 3.3, 23.06], [-7.21, 7.6, 23.37], [3.46, 5.11, 23.57], [-5.66, 9.97, 24.25], [4.75, 7.27, 24.66], [2.54, 3.85, 24.92], [0.8, 4.77, 25.12], [-8.15, 9.43, 25.42], [3.03, 5.65, 25.9], [-1.57, 6.94, 7.03], [0.23, 8.96, 8.02], [-4.2, 5.9, 8.29], [-3.04, 3.64, 8.97], [-0.65, 7.31, 8.67], [2.71, 8.46, 9.34], [-1.68, 5.86, 9.66], [-0.69, 3.31, 10.23], [0.08, 7.67, 10.5], [-3.94, 5.15, 11.19], [-3.34, 2.56, 11.53], [2.45, 7.31, 11.94], [-0.02, 3.66, 12.06], [-1.6, 4.74, 12.55], [-0.95, 2.16, 12.92], [-0.07, 6.9, 13.4], [-4.2, 4.08, 13.86], [1.56, 8.82, 14.34], [-2.7, 6.23, 14.7], [-1.83, 3.66, 15.21], [0.61, 7.32, 15.21], [-0.97, 1.09, 15.73], [-0.34, 5.82, 16.08], [0.54, 10.56, 16.57], [1.29, 7.74, 17.03], [-2.71, 5.16, 17.51], [-2.09, 2.57, 17.87], [3.66, 7.32, 18.38], [-3.66, 3.66, 18.38], [-0.36, 4.75, 18.89], [0.27, 9.48, 19.25], [-3.73, 6.9, 19.74], [-2.98, 4.08, 20.19], [2.76, 8.85, 20.72], [-1.49, 6.2, 21.06], [-0.5, 3.63, 21.64], [1.84, 7.31, 21.53], [0.26, 8.4, 22.08], [-4.07, 5.83, 22.45], [-3.23, 3.26, 22.99], [2.48, 7.67, 23.36], [-1.46, 5.07, 23.89], [-0.88, 2.53, 24.11], [0.04, 7.23, 24.69], [-2.42, 3.57, 24.77], [-3.66, 4.98, 25.29], [1.79, 9.16, 25.42], [-1.33, 3.73, 26.54], [-1.57, 6.52, 46.57], [0.43, 7.82, 45.24], [-1.83, 4.36, 45.35], [-4.07, 3.18, 45.94], [-0.33, 2.88, 43.83], [-2.41, 7.25, 44.04], [2.08, 3.89, 43.72], [-5.13, 6.52, 43.59], [0.88, 10.2, 41.61], [-1.45, 3.93, 41.49], [0.95, 7.56, 41.53], [-1.5, 6.69, 41.42], [-5.16, 6.7, 39.36], [2.21, 3.93, 39.29], [-2.71, 7.56, 39.26], [-0.34, 2.88, 39.18], [-1.56, 6.54, 37.12], [0.99, 7.59, 37.01], [-1.49, 3.9, 37.05], [-3.94, 3.03, 36.94], [-0.28, 3.04, 34.88], [-2.67, 7.59, 34.8], [2.17, 3.9, 34.77], [-5.22, 6.54, 34.7], [1.01, 10.15, 32.73], [-1.32, 3.96, 32.43], [0.99, 7.51, 32.54], [-1.49, 6.73, 32.42], [-5.12, 6.62, 30.52], [-7.34, 11.04, 29.92], [-2.73, 7.65, 30.27], [-0.3, 2.99, 30.02], [-1.76, 6.68, 28.03], [0.6, 8.03, 28.77], [-1.94, 4.02, 28.21], [0.55, 10.58, 27.99], [-4.01, 13.84, 46.57], [-6.89, 7.82, 45.24], [-4.27, 11.68, 45.35], [-6.51, 10.5, 45.94], [-2.77, 10.2, 43.83], [-4.85, 14.57, 44.04], [-0.36, 11.21, 43.72], [2.19, 6.52, 43.59], [-6.44, 10.2, 41.61], [-3.89, 11.25, 41.49], [-6.37, 7.56, 41.53], [-8.82, 6.69, 41.42], [2.16, 6.7, 39.36], [-5.11, 3.93, 39.29], [4.61, 7.56, 39.26], [-2.78, 10.2, 39.18], [-4.0, 13.86, 37.12], [-6.33, 7.59, 37.01], [-3.93, 11.22, 37.05], [-6.38, 10.35, 36.94], [-2.72, 10.36, 34.88], [-0.23, 0.27, 34.8], [-0.27, 11.22, 34.77], [2.1, 6.54, 34.7], [-6.54, 10.23, 32.56], [-4.04, 11.39, 32.68], [-6.37, 7.6, 32.59], [-8.84, 6.8, 32.41], [2.21, 6.57, 30.39], [-0.25, 11.12, 30.53], [-0.31, 0.35, 30.24], [-2.89, 10.28, 30.38], [-4.0, 14.04, 28.1], [-6.54, 8.0, 28.69], [-3.78, 11.43, 28.22], [-6.05, 10.37, 27.56]], "largest_force_eV_per_A": 0.069}, "notes_on_the_results": {"warnings": ["The joined cell has rearranged, moving an atom of F in BaSnF₆ by 1.7 Å, and another search could end elsewhere."]}, "run_times": ["structure search with the learned potential PET-MAD and D3 (216 atoms): 1,048 s on 16 vCPUs (AMD EPYC).", "r²SCAN+rVV10 potentials and edges of a bulk crystal in our DFT code, 2 runs (8 atoms): 5 to 6 s each on 16 vCPUs (AMD EPYC).", "HSE06 band edges of a bulk crystal in our DFT code, 2 runs (8 atoms): 8 to 17 s each on 16 vCPUs (AMD EPYC).", "r²SCAN+rVV10 relaxation of a slab in our DFT code, 3 runs (72 to 216 atoms): 155 to 1,985 s each on 16 vCPUs (AMD EPYC, Intel Xeon).", "r²SCAN+rVV10 single point of a slab in our DFT code, 3 runs (72 to 216 atoms): 121 to 623 s each on 16 vCPUs (AMD EPYC)."]}